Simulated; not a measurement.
{"film": "amorphous In–Ga–Zn oxide (In:Ga:Zn = 2:2:1)", "defect": "an added N₂ molecule", "series": "N₂ molecules in amorphous In–Ga–Zn oxide (In:Ga:Zn = 2:2:1), from site to site", "method": "Plane-wave PAW DFT in our DFT code, at the one k-point (¼, ¼, ¼) and at the film's own fixed lattice. r²SCAN found the structures, with the middle of a smooth cutoff at 330 eV in the searches and then at 540 eV. HSE06, DD-PBE0 and HISS are single points at those structures, at 510 eV. DD-PBE0 has 1/ε∞ = 0.278 of exact exchange, by the film's calculated ε∞, and HISS is a double range-separated hybrid. An even number of electrons was relaxed without spin, and then tested for a lower magnetic state in r²SCAN, but not in the hybrids. \"HSE06, relaxed\" is no single point, but has each structure converged again in HSE06. At each charge DFT relaxed starting structures about the site. Where a first round of those gave a form of the wanted sort, with an even number of electrons, a learned potential proposed more. The lowest form of that sort was taken, which needn't be the lowest in the cell. Where hops were searched, it then settled, step by step, into any lower minimum that it reaches with its charge kept, either over less than 0.2 eV or, if that minimum is no hop away, by a way no higher than its lowest hop. The film wasn't annealed about it. Only whole, neutral N₂ was searched. The first starts lay within about 3.5 Å of the chosen O, and were followed wherever they relaxed to. No dispersion correction was added, which would lower a molecule's energy in the film. Its turning and rattling are treated as harmonic vibrations, which is crude in a wide void. A hop moves the defect by over 1.5 Å, or changes which anions are bonded to each other. It keeps its charge all the way, and in r²SCAN has a barrier back of at least 0.15 eV. Ways on which the charge leaves for a band weren't aimed at, and don't count. A hop may only cross the void that it's in, and leaving that can take several times as much, so the lowest doesn't show how mobile it is. It starts beside its cell's widest void, so the barriers to leaving that are probably higher than those between narrower places. A hop's barrier is r²SCAN's highest saddle over the start, with no zero-point energy or correction for images. Where it has several, those within 0.1 eV of that one were tested too, and some lower ones, as where its prefactor is large. Its rate adds the waiting time over any of them that lengthens the wait by a quarter or more in some method. An untested one may still be the slowest. A rate is along that one way, and counts no time in any minimum but the start. A hop's end may fall further. A single hop may be undone, so these aren't the activation energies of diffusion. Climbing-image nudged elastic bands (NEBs) ran towards the likeliest neighbouring minima. A saddle was sought at each hump, and any that converged was relaxed down both sides, until saddles, or NEBs with no hump, joined the two ends, or a few rounds had run. The lowest hops found are given, with each sort of end in turn. Rates are from harmonic transition-state theory with quantum modes and no thermal expansion, times Skodje and Truhlar's tunnelling factor for a parabolic barrier. A prefactor is one saddle's rate divided by exp(−barrier/kT), so it includes the zero-point energy, which the barrier leaves out. Every method's rate has r²SCAN's prefactor, in which any other mode within 15 cm⁻¹ of zero counts as 15. The modes are the whole cell's, at the lower cutoff. Structures and charges are r²SCAN's. A way that was still unjoined after a few rounds of NEBs was dropped, unless those put it under every joined hop, in which case more were run. In, Ga and Zn count as bonded to O, F or N within 2.65, 2.35 and 2.5 Å, and to Cl within 0.35 more. Two anions are bonded within 2.1 Å, or 2.3 with Cl. A metal's count of O leaves out an added O₂. Its bond to O is broken or made if it passes that length by 0.15 Å on both sides.", "film's_making": "The film is modelled by 8 cubic, periodic and stoichiometric cells of 168 atoms, with no surface and no hydrogen of their own. A learned potential cooled each from a melt, at 10 K/ps from 1,900 to 700 K, at no pressure. r²SCAN relaxed the cells to zero pressure, though a cube keeps a shear stress of about 1 GPa, and aged them: it put a vacancy (neutral, and +2) or a proton at each O, or a hydride beside each metal atom, relaxed, undid that and relaxed again, and kept any form that was over 0.04 eV lower with no O–O or metal–metal bond. A wider search can still find lower ones. A sputtered or ALD film isn't made so, and its structure may differ.", "known_errors": "At 14 sites of seven such defects in two compositions, r²SCAN's search was repeated with about twice the starts and paths. Two, of F and Cl in an O's place, found lower starts and hadn't ended. Of the others' 14 lowest barriers, eight stayed within 0.05 eV, and six fell, by 3 to 23%, so a lower hop is often missed. Converged again in cells four times as large, in r²SCAN at the lower cutoff, 13 barriers moved by 0.06 eV (root mean square; 4% of their mean), and one of them by about 20%. Another, which moves 26 atoms, didn't converge there. At the same structures, 94 r²SCAN barriers, none of them O₂'s, differed in VASP by 0.05 eV (root mean square; 4% of their mean), and the oxide ion's by 9%. Against the RPA at the same structures, 131 barriers of F, Cl, N₂ and the oxide ion differed by 8% in r²SCAN, 4% in HSE06, 5% in DD-PBE0 and 14% in HISS (root mean squares, over their mean of 1.3 eV). These defects' prefactors weren't tested, and nor was the harmonic approximation.", "lab_check": "We know of no measured barrier or rate that is surely this defect's, so these values are unchecked.", "cell": {"atoms": "In28 Ga28 Zn14 O98", "side_Å": 13.03, "film's_density_g/cm³": 5.88}, "site": "cell 6, site 114, an O that was chosen beside its cell's widest void, though its defect then led to a lower form of the cell", "charges": [{"charge": "0", "start": {"it_is": "an N₂ molecule", "bonds": ["N–N at 1.095 Å"], "its_anions": [{"atom": "N", "its_metals_(and_how_many_O_each_has)": "none", "Bader_charge_e": -0.08}, {"atom": "N", "its_metals_(and_how_many_O_each_has)": "none", "Bader_charge_e": 0.02}]}, "search": "12 relaxations at neighbouring places, 16 NEBs and 9 saddles, some of which may be the same", "hops": [{"hop": "N₂ moves to another place", "its_move_Å": 2.78, "saddles_on_the_way": 3, "film's_change": {"furthest_move": "N by 2.98 Å", "move_over_0.5_Å": "2 N, 2 Zn, 8 O, 4 In and 1 Ga", "bonds_broken": "7 In–O, 1 Ga–O and 3 Zn–O", "bonds_made": "4 In–O, 3 Ga–O and 3 Zn–O"}, "saddle": {"its_unstable_mode_moves_most": "Zn", "bonds": ["N–N at 1.099 Å"], "its_anions": [{"atom": "N", "its_metals_(and_how_many_O_each_has)": "none", "Bader_charge_e": -0.04}, {"atom": "N", "its_metals_(and_how_many_O_each_has)": "Zn at 2.40 Å (3 O)", "Bader_charge_e": -0.07}], "moving_O's_metals": "Ga at 1.88 Å (4 O), Zn at 2.00 Å (4 O), Zn at 2.07 Å (4 O)", "atoms_within_3.5_Å_of_the_moving_O_xyz": "O 0.00 0.00 0.00; Ga -0.93 0.25 1.62; Zn 0.42 1.63 -1.09; Zn -0.75 -1.93 -0.17; Zn 2.50 0.13 0.17; N 1.10 -1.57 -1.85; O -1.14 -1.60 1.85; N 2.05 -1.70 -1.31; O 2.39 1.09 -1.46; O 0.15 1.17 2.77; O 0.85 2.88 0.41; O -2.67 0.78 2.02; O -2.07 2.79 0.13", "imaginary_wavenumber_cm⁻¹": 70}, "end": {"it_is": "an N₂ molecule", "bonds": ["N–N at 1.096 Å"], "its_anions": [{"atom": "N", "its_metals_(and_how_many_O_each_has)": "Zn at 2.46 Å (4 O)", "Bader_charge_e": 0.0}, {"atom": "N", "its_metals_(and_how_many_O_each_has)": "In at 2.55 Å (5 O)", "Bader_charge_e": -0.1}]}, "end_over_the_start_eV": {"r²SCAN": 1.21, "HSE06": 1.33, "DD-PBE0": 1.35, "HISS": 1.47, "HSE06, relaxed": 1.33}, "barrier_eV": {"r²SCAN": 1.4, "HSE06": 1.56, "DD-PBE0": 1.59, "HISS": 1.74, "HSE06, relaxed": 1.56}, "barrier's_range_across_methods": {"eV": 0.34, "percent_of_their_mean": 22}, "repeats": [{"method": "Exact exchange with RPA correlation in our DFT code, on r²SCAN's orbitals, with a screening cutoff of 200 eV and at the same k-point and structures. The program warns of so coarse a mesh, but in one InGaZnO₄ cell a 2×2×2 one moved a level and two barriers of vacancies or H by under 0.01 eV (about 1% of a barrier).", "barrier_eV": 1.66}], "zero-point_change_eV": 0.0, "rates": {"100 °C": {"prefactor_THz": 39.0, "log10_of_the_rate_per_second": {"r²SCAN": -5.3, "HSE06": -7.4, "DD-PBE0": -7.9, "HISS": -9.9, "HSE06, relaxed": -7.5}, "range_in_decades": 4.6}, "250 °C": {"prefactor_THz": 39.0, "log10_of_the_rate_per_second": {"r²SCAN": 0.1, "HSE06": -1.4, "DD-PBE0": -1.7, "HISS": -3.2, "HSE06, relaxed": -1.4}, "range_in_decades": 3.3}, "400 °C": {"prefactor_THz": 39.0, "log10_of_the_rate_per_second": {"r²SCAN": 3.1, "HSE06": 1.9, "DD-PBE0": 1.7, "HISS": 0.6, "HSE06, relaxed": 1.9}, "range_in_decades": 2.6}}, "notes": ["Much of the cell rearranges on the way, so its barrier and prefactor may depend strongly on the cell's size."]}], "barriers_of_the_other_hops_that_were_found,_in_r²SCAN_at_the_lower_cutoff_eV": [2.82, 3.58]}], "note_on_the_runs": "A run of rough relaxations has up to four, with the time of all and the steps of the longest.", "run_times": ["rough r²SCAN relaxations of a search, in our DFT code, 9 runs (170 atoms): 523 to 2,232 s each on 4 vCPUs (AMD EPYC, Intel Xeon).", "rough r²SCAN bands, with their saddles and descents, in our DFT code, 34 runs (170 atoms): 138 to 5,684 s each on 4 vCPUs (AMD EPYC, Intel Xeon).", "r²SCAN saddle search and single point, in our DFT code (170 atoms): 541 s on 8 vCPUs (Intel Xeon).", "single points in HSE06, DD-PBE0, HISS, with the search for lower states, in our DFT code, 2 runs (170 atoms): 40 to 42 s each on one H100.", "HSE06 saddle search and single point, in our DFT code (170 atoms): 32 s on one H100.", "r²SCAN relaxation and single point, in our DFT code (170 atoms): 413 s on 8 vCPUs (Intel Xeon).", "HSE06 relaxation and single point, in our DFT code (170 atoms): 30 s on one H100.", "the whole cell's rough r²SCAN force constants, by finite differences, in our DFT code, 2 runs (170 atoms): 217 to 257 s each on one H100.", "single point with r²SCAN, then the RPA, in our DFT code, 2 runs (170 atoms): 98 to 100 s each on one H100."]}